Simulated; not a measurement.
{"material": "Fm-3m PbSe(110) on P3₁21 Te(10-10)", "family": "junctions of semiconductors and insulators", "design": {"substrate": "Te", "film": "PbSe", "fit": 1}, "method": "One abrupt interface between two stoichiometric slabs in vacuum, at 0 K, with the film strained to the substrate. Indices are on the axes of each space group's standard setting. Each crystal was relaxed beforehand in r²SCAN+rVV10 in VASP. The learned potential PET-MAD ranked its faces and endings, and with D3 chose the arrangement, and but for magnetic metals and some other magnets set the film's thinning and inner displacements and each slab's far face, which DFT holds as they are. r²SCAN+rVV10 in our DFT code (PAW, 480 eV, dipole correction) relaxed up to 6 Å on each side of the interface, and the same atoms of each slab alone, for up to three pairs of endings. The values are those of the pair with the highest work of separation less the cost of its two cuts, which is the potential's less what the bare slabs gain in DFT. Band edges are those of the unstrained bulk crystals in HSE06, plus any spin–orbit shift, lined up by the atoms' potentials in each slab's middle, and followed to the interface along any field there. The spin–orbit shifts of Te and PbSe are HSE06's own, on that build. They're how far the whole zone's edges move, against the mean potential, when the coupling is turned on.", "check_against_measurements": {"summary": "The valence offsets were compared with published measurements on 103 pairs, whatever face was measured, and the conduction offsets on 40, many of them derived from measured gaps. They were 0.91 and 0.93 eV off (root mean square). Half of the valence offsets were within 0.38 eV, but 19 missed by over 1 eV, and the worst by 3.9 eV. Sorted afterwards, those with a face that is said to be made neutral by a partly filled plane, or with a warning of a field, did no better than predicting no change, and those with a gap of over 6 eV were about 1.2 eV off. The work and the dipole are unchecked. About a fifth of the library was added after this comparison: most of its magnets, ordered alloys and semimetals, every crystal of over 24 atoms, and those with Pr, Nd or a noble gas.", "properties": {"valence offset": {"bar": "missed, with a mean error in a change of 0.92 eV, against a bar of 0.35 and 1.76 for predicting no change", "least_change_taken_as_resolved": "0.95 eV"}, "conduction offset": {"bar": "missed, with a mean error in a change of 0.70 eV, against a bar of 0.35 and 1.42 for predicting no change", "least_change_taken_as_resolved": "0.95 eV"}}}, "known_limit": "Our DFT code often warns that a k-mesh, which is shifted off Γ, lacks the crystal's symmetry. For 107 bulk crystals with that warning, the HSE06 gaps were within 0.1 eV of VASP's. Its effect on the slabs is untested.", "warnings": ["Nothing tests how far the two crystals would react in time, or whether this interface could be grown. Other faces, endings or oxygen contents can give very different values."], "caution": "Some of these results are doubtful; see the notes after them.", "substrate": {"formula": "Te", "space_group": "P3_121", "lattice_lengths_A": [4.467, 4.467, 5.95], "face": "(10-10)", "cells_in_the_ending": 1, "outer_planes_before_relaxing": "Te, Te at 1.0 Å, Te at 2.1 Å", "hse06_gap_eV": 0.36, "r2scan_rvv10_gap_without_spin_orbit_coupling_eV": 0.34, "spin_orbit_coupling_included": true, "bare_ionisation_energy_eV": 4.67, "bare_electron_affinity_eV": 4.31}, "film": {"formula": "PbSe", "space_group": "Fm-3m", "lattice_lengths_A": [6.145, 6.145, 6.145], "face": "(110)", "cells_in_the_ending": 1, "outer_planes_before_relaxing": "PbSe, PbSe at 2.2 Å", "on_the_relaxed_bare_face": "each element's outermost atom lies at a depth of 0.0 Å for Se and 0.1 Å for Pb", "note": "The lattice lengths are the unstrained crystal's, and the bare levels the strained film's.", "hse06_gap_eV": 0.15, "r2scan_rvv10_gap_without_spin_orbit_coupling_eV": 0.57, "spin_orbit_coupling_included": true, "bare_ionisation_energy_eV": 4.65, "bare_electron_affinity_eV": 4.49}, "fit": "1 cell of PbSe(110) on 1 of Te(10-10), with [1-10] along [1-210], in 26.6 Å² and 40 atoms; the film is strained by +2.8% and −3.2% in the plane and −0.6% along its normal", "values": {"valence_offset_eV": 0.42, "conduction_offset_eV": 0.21, "work_of_separation_J_per_m2": 0.4, "shortest_distance_across_A": 3.43, "interface_dipole_eV": 0.39, "alignment": "a broken gap (type III), with the lower conduction edge in Te and the higher valence edge in PbSe"}, "standard_errors": {"valence_offset_eV": 0.2, "conduction_offset_eV": 0.2, "interface_dipole_eV": 0.2}, "definitions": {"valence_offset_eV": "The film's valence edge less the substrate's.", "conduction_offset_eV": "The film's conduction edge less the substrate's.", "work_of_separation_J_per_m2": "The energy to part the interface into two relaxed slabs, with the film still strained.", "shortest_distance_across_A": "The shortest distance between an atom of the substrate and one of the film.", "interface_dipole_eV": "How far joining raises the film's levels against the substrate's, from where a common vacuum level puts them.", "standard_errors": "Rough allowances for tied endings, a field in a slab, charge in r²SCAN's bands or a semimetal's gap on the k-mesh. They aren't statistical, and leave out the method's own error."}, "search": ["the learned potential PET-MAD, with D3's dispersion, relaxed 32 placings, and has a work of separation of 0.46 J/m² for this one", "Te ends, before relaxing and in one cell of its face, in Te, Te at 1.0 Å, Te at 2.1 Å", "PbSe ends, before relaxing and in one cell of its face, in PbSe, PbSe at 2.2 Å"], "other_endings": [], "bonding": "shortest distance across 3.43 Å (Pb–Te, the film's atom first); contacts within 1.17 times their covalent radii and 0.7 Å of both atoms' shortest: none", "structure": {"cell_A": [[4.467, 0.0, 0.0], [0.0, 5.95, 0.0], [0.0, 0.0, 60.48]], "symbols": "Te Te Te Te Te Te Te Te Te Te Te Te Te Te Te Te Te Te Pb Se Pb Se Pb Se Pb Se Pb Se Pb Se Pb Se Pb Se Pb Se Pb Se Pb Se", "substrate_atoms": 18, "positions_from_the_learned_potential_A": [[2.75, 5.84, 7.56], [1.07, 1.9, 8.47], [2.82, 3.88, 9.59], [0.57, 5.94, 11.48], [3.28, 1.98, 12.49], [0.59, 3.97, 13.52], [2.83, 0.0, 15.34], [1.05, 1.98, 16.36], [2.83, 3.97, 17.39], [0.59, 0.0, 19.2], [3.28, 1.98, 20.23], [0.59, 3.97, 21.26], [2.83, 0.0, 23.07], [1.05, 1.98, 24.1], [2.81, 3.99, 25.14], [0.61, 0.18, 26.94], [3.31, 2.05, 28.0], [0.48, 4.1, 29.03], [2.58, 3.66, 52.87], [2.58, 0.68, 52.92], [0.34, 0.68, 51.02], [0.34, 3.66, 50.99], [2.57, 3.66, 48.64], [2.58, 0.68, 48.64], [0.34, 0.68, 46.59], [0.34, 3.65, 46.59], [2.58, 3.65, 44.43], [2.58, 0.68, 44.43], [0.34, 0.68, 42.27], [0.34, 3.65, 42.27], [2.58, 3.65, 40.11], [2.58, 0.68, 40.11], [0.34, 0.68, 37.95], [0.34, 3.65, 37.95], [2.6, 3.66, 35.8], [2.56, 0.68, 35.93], [0.32, 0.69, 33.5], [0.39, 3.66, 33.63], [2.7, 3.76, 31.56], [2.51, 0.66, 31.61]], "relaxed_positions_A": [[2.75, 5.84, 7.56], [1.07, 1.9, 8.47], [2.82, 3.88, 9.59], [0.57, 5.94, 11.48], [3.28, 1.98, 12.49], [0.59, 3.97, 13.52], [2.83, 0.0, 15.34], [1.05, 1.98, 16.36], [2.83, 3.97, 17.39], [0.59, 0.0, 19.2], [3.28, 1.98, 20.23], [0.59, 3.97, 21.26], [2.83, 0.0, 23.07], [1.05, 1.98, 24.1], [2.83, 3.97, 25.14], [0.6, 0.13, 26.91], [3.3, 2.07, 27.95], [0.5, 4.09, 28.97], [2.55, 3.64, 52.84], [2.55, 0.67, 52.89], [0.31, 0.67, 50.99], [0.32, 3.64, 50.95], [2.55, 3.64, 48.6], [2.55, 0.66, 48.6], [0.32, 0.66, 46.55], [0.32, 3.64, 46.55], [2.55, 3.64, 44.39], [2.55, 0.66, 44.39], [0.32, 0.66, 42.23], [0.32, 3.64, 42.23], [2.55, 3.64, 40.07], [2.55, 0.66, 40.07], [0.32, 0.66, 37.91], [0.32, 3.64, 37.91], [2.56, 3.64, 35.85], [2.52, 0.66, 35.83], [0.31, 0.66, 33.47], [0.36, 3.63, 33.59], [2.62, 3.68, 31.64], [2.49, 0.62, 31.51]], "largest_force_eV_per_A": 0.042}, "notes_on_the_results": {"warnings": ["Spin–orbit coupling may close or invert PbSe's gap, so its edges may be out by a few tenths of an eV.", "In r²SCAN's narrower gaps the two crystals' bands overlap, so charge that passes between them may make the offsets too small.", "The comparison with measurements had no search of the whole zone, and took every spin–orbit shift from r²SCAN, so it doesn't test how the edges of Te and PbSe are found here."]}, "run_times": ["structure search with the learned potential PET-MAD and D3 (40 atoms): 78 s on 16 vCPUs (AMD EPYC).", "r²SCAN+rVV10 potentials and edges of a bulk crystal in our DFT code, 2 runs (2 to 3 atoms): 4 s each on 16 vCPUs (AMD EPYC).", "HSE06 band edges of a bulk crystal in our DFT code, 2 runs (2 to 3 atoms): 6 to 7 s each on 16 vCPUs (AMD EPYC).", "r²SCAN+rVV10 relaxation of a slab in our DFT code, 3 runs (18 to 40 atoms): 32 to 147 s each on 16 vCPUs (AMD EPYC).", "r²SCAN+rVV10 single point of a slab in our DFT code, 3 runs (18 to 40 atoms): 25 to 46 s each on 16 vCPUs (AMD EPYC, Intel Xeon).", "HSE06 band edges of Te, at listed points and over the zone, in our DFT code (3 atoms): 18 s on 16 vCPUs (AMD EPYC).", "HSE06 band edges of Te over the zone, without and with spin–orbit coupling, each started from r²SCAN, in our DFT code (3 atoms): 130 s on 16 vCPUs (Intel Xeon).", "HSE06 band edges of PbSe, at listed points and over the zone, in our DFT code (2 atoms): 9 s on 16 vCPUs (Intel Xeon).", "HSE06 band edges of PbSe over the zone, without and with spin–orbit coupling, each started from r²SCAN, in our DFT code (2 atoms): 41 s on 16 vCPUs (Intel Xeon)."]}